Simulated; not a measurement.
{"material": "I4/mmm TiAl₃(112) on Pm-3m Sr₃BiN(100)", "family": "metals on semiconductors and insulators", "design": {"substrate": "Sr3BiN", "film": "TiAl3", "fit": 1}, "method": "One abrupt interface between two stoichiometric slabs in vacuum, at 0 K, with the film strained to the substrate. Indices are on the axes of each space group's standard setting. Each crystal was relaxed beforehand in r²SCAN+rVV10 in VASP. The learned potential PET-MAD ranked its faces and endings, and with D3 chose the arrangement, and but for magnetic metals and some other magnets set the film's thinning and inner displacements and each slab's far face, which DFT holds as they are. r²SCAN+rVV10 in our DFT code (PAW, 480 eV, dipole correction) relaxed up to 6 Å on each side of the interface, and the same atoms of each slab alone, for up to three pairs of endings. The values are those of the pair with the highest work of separation less the cost of its two cuts, which is the potential's less what the bare slabs gain in DFT. Band edges are those of the unstrained bulk crystals in HSE06, plus any spin–orbit shift, lined up by the atoms' potentials in each slab's middle, and followed to the interface along any field there. The spin–orbit shifts of Sr₃BiN are HSE06's own, on that build. They're how far the whole zone's edges move, against the mean potential, when the coupling is turned on.", "check_against_measurements": {"summary": "The barriers were compared with published measurements on 249 pairs, whatever face was measured and with a pair's two barriers related by its measured gap, and were 0.45 eV off for electrons and 0.53 for holes (root mean square), with the largest misses on wide gaps. Their differences between two substrates under one metal beat predicting none, though for electrons only narrowly without the gaps of over 5 eV, but those between two metals on one substrate didn't: they were 0.44 eV off against 0.38, though 70% of those measured at 0.2 eV or more had the right sign. The works were compared with those of 62 pairs, mostly from liquid drops on ceramics or glass and then raised by 28% (the median by which the solid metals' calculated surface energies exceed their liquids' measured surface tensions), and were 0.76 J/m² too high on average, most of all on nitrides, SiC and diamond, and their differences were worse than predicting none (1.04 against 0.54 J/m²). The dipole is unchecked. Where two metals' barriers were calculated to differ by 0.65 eV or more, the measured difference was typically a third of that, so a ranking of metals is the calculation's, and may not hold in real contacts. The 25 electron barriers that were calculated at 0.6 eV or less, with 1.5 eV or more for holes, were 0.5 eV too low on average. About a fifth of the library was added after this comparison: most of its magnets, ordered alloys and semimetals, every crystal of over 24 atoms, and those with Pr, Nd or a noble gas. Eleven electron barriers with those metals, seven of them Cr's, were then 0.77 eV off, or 0.43 without Cr on BN, which was 2.2 eV too low. Three more were stopped unfinished.", "properties": {"electron barrier": {"bar": "missed, with an error in a change of substrate of 0.63 eV, against a bar of 0.40 and 1.31 for predicting no change", "least_change_taken_as_resolved": "0.65 eV"}, "hole barrier": {"bar": "missed, with an error in a change of substrate of 0.80 eV, against a bar of 0.40 and 1.71 for predicting no change", "least_change_taken_as_resolved": "0.8 eV"}}, "failed": {"a barrier's change between two metals on one substrate": "an error of 0.44 eV, against a bar of 0.40 and 0.38 for predicting no change", "work of separation": "an error in a change of 1.04 J/m², against a bar of 0.45 and 0.54 for predicting no change"}}, "known_limit": "Against measurements of liquid metals on crystals with a gap, this method's works of separation did worse than predicting no change. They are those of ideal, clean faces, and can be many times the measured ones, above all on diamond, SiC and nitrides.", "warnings": ["Nothing tests how far the two crystals would react in time, or whether this interface could be grown. Other faces, endings or oxygen contents can give very different values."], "caution": "Some of these results are doubtful; see the notes after them.", "substrate": {"formula": "Sr3BiN", "space_group": "Pm-3m", "lattice_lengths_A": [5.209, 5.209, 5.209], "face": "(100)", "cells_in_the_ending": 2, "outer_planes_before_relaxing": "Sr₂N, Sr₂Bi₂ at 2.6 Å", "on_the_relaxed_bare_face": "each element's outermost atom lies at a depth of 0.0 Å for Sr, 0.1 Å for N and 2.4 Å for Bi", "hse06_gap_eV": 0.58, "r2scan_rvv10_gap_without_spin_orbit_coupling_eV": 0.55, "spin_orbit_coupling_included": true, "bare_ionisation_energy_eV": 2.09, "bare_electron_affinity_eV": 1.51}, "film": {"formula": "TiAl3", "space_group": "I4/mmm", "lattice_lengths_A": [3.816, 3.816, 8.548], "face": "(112)", "cells_in_the_ending": 1, "outer_planes_before_relaxing": "TiAl₃, TiAl₃ at 2.3 Å", "on_the_relaxed_bare_face": "each element's outermost atom lies at a depth of 0.0 Å for Al and 0.2 Å for Ti", "note": "The lattice lengths are the unstrained crystal's, and the bare levels the strained film's.", "bare_work_function_eV": 4.22}, "fit": "2 cells of TiAl₃(112) on 2 of Sr₃BiN(100), with [11-1] along [001], in 54.3 Å² and 98 atoms; the film is strained by +3.1% and −3.5% in the plane and −0.1% along its normal", "values": {"electron_barrier_eV": 0.28, "hole_barrier_eV": 0.29, "work_of_separation_J_per_m2": 1.5, "shortest_distance_across_A": 1.84, "interface_dipole_eV": 2.42}, "standard_errors": {}, "definitions": {"electron_barrier_eV": "The substrate's conduction edge less the Fermi level.", "hole_barrier_eV": "The Fermi level less the substrate's valence edge.", "work_of_separation_J_per_m2": "The energy to part the interface into two relaxed slabs, with the film still strained.", "shortest_distance_across_A": "The shortest distance between an atom of the substrate and one of the film.", "interface_dipole_eV": "How far joining raises the film's levels against the substrate's, from where a common vacuum level puts them."}, "search": ["the learned potential PET-MAD, with D3's dispersion, relaxed 32 placings, and has a work of separation of 1.53 J/m² for this one", "Sr₃BiN(100) is made neutral by a partly filled outer plane, and ends, before relaxing and in 2 cells of its face, in Sr₂N, Sr₂Bi₂ at 2.6 Å", "TiAl₃ ends, before relaxing and in one cell of its face, in TiAl₃, TiAl₃ at 2.3 Å"], "other_endings": [], "bonding": "shortest distance across 1.84 Å (Ti–N, the film's atom first); contacts within 1.17 times their covalent radii and 0.7 Å of both atoms' shortest: Ti–N 1.8 per nm² at 1.84 Å, Al–Sr 5.5 per nm² at 3.01–3.38 Å", "structure": {"cell_A": [[0.0, 5.209, 0.0], [-10.418, 0.0, 0.0], [0.0, 0.0, 53.76]], "symbols": "Sr Sr N Sr Bi Sr Bi Sr Sr N Sr Sr N Sr Bi Sr Bi Sr Sr N Sr Sr N Sr Bi Sr Bi Sr Sr N Sr Sr N Sr Bi Sr Bi Sr Sr N Sr Sr N Sr Bi Sr Bi Sr Sr N Ti Al Al Al Ti Al Al Al Ti Al Al Al Ti Al Al Al Ti Al Al Al Ti Al Al Al Ti Al Al Al Ti Al Al Al Ti Al Al Al Ti Al Al Al Ti Al Al Al Ti Al Al Al", "substrate_atoms": 50, "positions_from_the_learned_potential_A": [[-0.29, 2.61, 7.04], [-3.16, 0.0, 6.92], [-2.52, 2.59, 7.01], [-2.96, 2.6, 9.45], [-10.41, 5.21, 9.37], [-7.6, 2.6, 9.53], [-5.25, 5.21, 9.69], [-0.03, 2.6, 11.95], [-2.58, 0.0, 12.05], [-2.6, 2.6, 12.12], [-5.19, 2.6, 12.18], [-7.84, 0.0, 12.06], [-7.81, 2.6, 11.99], [-2.6, 2.6, 14.67], [0.0, 0.0, 14.67], [-7.81, 2.6, 14.67], [-5.21, 0.0, 14.67], [0.0, 2.6, 17.27], [-2.6, 0.0, 17.27], [-2.6, 2.6, 17.27], [-5.21, 2.6, 17.27], [-7.81, 0.0, 17.27], [-7.81, 2.6, 17.27], [-2.6, 2.6, 19.88], [0.0, 0.0, 19.88], [-7.81, 2.6, 19.88], [-5.21, 0.0, 19.88], [0.0, 2.6, 22.48], [-2.6, 0.0, 22.48], [-2.6, 2.6, 22.48], [-5.21, 2.6, 22.48], [-7.81, 0.0, 22.48], [-7.81, 2.6, 22.48], [-2.6, 2.6, 25.09], [0.0, 0.0, 25.09], [-7.81, 2.6, 25.09], [-5.21, 0.0, 25.09], [-10.41, 2.6, 27.56], [-2.64, 0.0, 27.71], [-2.59, 2.6, 27.8], [-5.21, 2.6, 27.79], [-7.79, 0.0, 27.67], [-7.81, 2.6, 27.71], [-2.32, 2.6, 30.25], [-0.01, 0.0, 30.01], [-8.05, 2.61, 30.22], [-5.28, 0.01, 30.29], [-5.26, 2.61, 32.67], [-8.36, 0.0, 32.69], [-7.69, 2.63, 33.14], [-10.33, 0.54, 46.72], [-2.51, 0.29, 46.84], [-1.18, 3.08, 46.81], [-9.05, 3.08, 46.81], [-2.51, 1.95, 44.58], [-10.33, 2.0, 44.49], [-9.03, 4.57, 44.53], [-1.2, 4.57, 44.53], [-10.33, 3.44, 42.26], [-2.52, 3.45, 42.25], [-1.21, 0.84, 42.26], [-9.02, 0.84, 42.26], [-2.51, 4.93, 39.98], [-10.33, 4.93, 39.98], [-9.03, 2.32, 39.98], [-1.21, 2.32, 39.98], [-10.34, 1.21, 37.69], [-2.51, 1.15, 37.72], [-1.22, 3.8, 37.67], [-9.04, 3.79, 37.75], [-2.55, 2.62, 35.48], [-10.37, 2.84, 35.36], [-9.03, 0.09, 35.63], [-1.24, 0.11, 35.37], [-5.12, 0.54, 46.72], [-7.72, 0.29, 46.84], [-6.39, 3.08, 46.81], [-3.84, 3.08, 46.81], [-7.72, 1.95, 44.58], [-5.12, 2.0, 44.49], [-3.82, 4.57, 44.53], [-6.41, 4.57, 44.53], [-5.12, 3.44, 42.26], [-7.73, 3.45, 42.25], [-6.42, 0.84, 42.26], [-3.81, 0.84, 42.26], [-7.72, 4.93, 39.98], [-5.12, 4.93, 39.98], [-3.82, 2.32, 39.98], [-6.41, 2.32, 39.98], [-5.11, 1.18, 37.71], [-7.72, 1.26, 37.68], [-6.44, 3.85, 37.73], [-3.8, 3.81, 37.73], [-7.73, 2.64, 34.98], [-5.12, 2.83, 35.64], [-3.79, 0.08, 35.34], [-6.42, 0.09, 35.43]], "relaxed_positions_A": [[-0.29, 2.61, 7.04], [-3.16, 0.0, 6.92], [-2.52, 2.59, 7.01], [-2.96, 2.6, 9.45], [-10.41, 5.21, 9.37], [-7.6, 2.6, 9.53], [-5.25, 5.21, 9.69], [-0.03, 2.6, 11.95], [-2.58, 0.0, 12.05], [-2.6, 2.6, 12.12], [-5.19, 2.6, 12.18], [-7.84, 0.0, 12.06], [-7.81, 2.6, 11.99], [-2.6, 2.6, 14.67], [0.0, 0.0, 14.67], [-7.81, 2.6, 14.67], [-5.21, 0.0, 14.67], [0.0, 2.6, 17.27], [-2.6, 0.0, 17.27], [-2.6, 2.6, 17.27], [-5.21, 2.6, 17.27], [-7.81, 0.0, 17.27], [-7.81, 2.6, 17.27], [-2.6, 2.6, 19.88], [0.0, 0.0, 19.88], [-7.81, 2.6, 19.88], [-5.21, 0.0, 19.88], [0.0, 2.6, 22.48], [-2.6, 0.0, 22.48], [-2.6, 2.6, 22.48], [-5.21, 2.6, 22.48], [-7.81, 0.0, 22.48], [-7.81, 2.6, 22.48], [-2.6, 2.6, 25.09], [0.0, 0.0, 25.09], [-7.81, 2.6, 25.09], [-5.21, 0.0, 25.09], [-10.41, 2.6, 27.56], [-2.63, -0.01, 27.72], [-2.59, 2.6, 27.8], [-5.21, 2.6, 27.81], [-7.79, -0.01, 27.66], [-7.81, 2.6, 27.7], [-2.3, 2.59, 30.27], [0.01, -0.01, 30.0], [-8.04, 2.6, 30.2], [-5.29, -0.02, 30.3], [-5.29, 2.57, 32.64], [-8.37, -0.01, 32.7], [-7.69, 2.61, 33.16], [-10.34, 0.56, 46.77], [-2.52, 0.3, 46.88], [-1.19, 3.09, 46.85], [-9.07, 3.09, 46.86], [-2.52, 1.96, 44.62], [-10.34, 2.01, 44.54], [-9.04, 4.58, 44.58], [-1.22, 4.58, 44.57], [-10.34, 3.46, 42.3], [-2.53, 3.46, 42.3], [-1.23, 0.85, 42.3], [-9.03, 0.85, 42.3], [-2.53, 4.94, 40.02], [-10.34, 4.94, 40.02], [-9.04, 2.34, 40.02], [-1.22, 2.34, 40.03], [-10.35, 1.22, 37.72], [-2.53, 1.18, 37.75], [-1.23, 3.81, 37.69], [-9.05, 3.8, 37.81], [-2.54, 2.66, 35.52], [-10.38, 2.83, 35.31], [-9.04, 0.06, 35.68], [-1.25, 0.14, 35.37], [-5.13, 0.56, 46.77], [-7.73, 0.3, 46.88], [-6.4, 3.09, 46.85], [-3.86, 3.09, 46.86], [-7.73, 1.96, 44.62], [-5.13, 2.01, 44.54], [-3.83, 4.58, 44.58], [-6.43, 4.58, 44.57], [-5.13, 3.46, 42.3], [-7.74, 3.46, 42.3], [-6.44, 0.85, 42.3], [-3.82, 0.85, 42.3], [-7.74, 4.94, 40.02], [-5.13, 4.94, 40.02], [-3.83, 2.34, 40.02], [-6.43, 2.34, 40.03], [-5.13, 1.2, 37.75], [-7.73, 1.28, 37.72], [-6.46, 3.86, 37.78], [-3.81, 3.82, 37.76], [-7.74, 2.64, 34.99], [-5.12, 2.9, 35.63], [-3.81, 0.16, 35.36], [-6.44, 0.1, 35.48]], "largest_force_eV_per_A": 0.018}, "notes_on_the_results": {"warnings": ["Sr₃BiN's bare levels, and so the dipole, are those of its partly filled plane, and may be far from a real surface's. So may the line-up, where the crystals hardly bond.", "The comparison with measurements had no search of the whole zone, and took every spin–orbit shift from r²SCAN, so it doesn't test how the edges of Sr₃BiN are found here."]}, "run_times": ["structure search with the learned potential PET-MAD and D3 (98 atoms): 118 s on 16 vCPUs (AMD EPYC).", "r²SCAN+rVV10 potentials and edges of a bulk crystal in our DFT code (5 atoms): 5 s on 16 vCPUs (AMD EPYC).", "HSE06 band edges of a bulk crystal in our DFT code (5 atoms): 6 s on 16 vCPUs (AMD EPYC).", "r²SCAN+rVV10 relaxation of a slab in our DFT code, 3 runs (48 to 98 atoms): 52 to 380 s each on 16 vCPUs (Intel Xeon).", "r²SCAN+rVV10 single point of a slab in our DFT code, 3 runs (48 to 98 atoms): 23 to 214 s each on 16 vCPUs (AMD EPYC, Intel Xeon).", "HSE06 band edges of Sr₃BiN, at listed points and over the zone, in our DFT code (5 atoms): 8 s on 16 vCPUs (AMD EPYC).", "HSE06 band edges of Sr₃BiN over the zone, without and with spin–orbit coupling, each started from r²SCAN, in our DFT code (5 atoms): 65 s on 16 vCPUs (Intel Xeon)."]}